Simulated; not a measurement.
{"material": "P4/mbm V₃B₂(100) on P-4m2 InGaSb₂(100) [zincblende (110)]", "family": "metals on semiconductors and insulators", "design": {"substrate": "InGaSb2", "film": "V3B2", "fit": 1}, "method": "One abrupt interface between two stoichiometric slabs in vacuum, at 0 K, with the film strained to the substrate. Indices are on the axes of each space group's standard setting. Each crystal was relaxed beforehand in r²SCAN+rVV10 in VASP. The learned potential PET-MAD ranked its faces and endings, and with D3 chose the arrangement, and but for magnetic metals and some other magnets set the film's thinning and inner displacements and each slab's far face, which DFT holds as they are. r²SCAN+rVV10 in our DFT code (PAW, 480 eV, dipole correction) relaxed up to 6 Å on each side of the interface, and the same atoms of each slab alone, for up to three pairs of endings. The values are those of the pair with the highest work of separation less the cost of its two cuts, which is the potential's less what the bare slabs gain in DFT. Band edges are those of the unstrained bulk crystals in HSE06, plus any spin–orbit shift from r²SCAN in VASP, lined up by the atoms' potentials in each slab's middle, and followed to the interface along any field there.", "check_against_measurements": {"summary": "The barriers were compared with published measurements on 249 pairs, whatever face was measured and with a pair's two barriers related by its measured gap, and were 0.45 eV off for electrons and 0.53 for holes (root mean square), with the largest misses on wide gaps. Their differences between two substrates under one metal beat predicting none, though for electrons only narrowly without the gaps of over 5 eV, but those between two metals on one substrate didn't: they were 0.44 eV off against 0.38, though 70% of those measured at 0.2 eV or more had the right sign. The works were compared with those of 62 pairs, mostly from liquid drops on ceramics or glass and then raised by 28% (the median by which the solid metals' calculated surface energies exceed their liquids' measured surface tensions), and were 0.76 J/m² too high on average, most of all on nitrides, SiC and diamond, and their differences were worse than predicting none (1.04 against 0.54 J/m²). The dipole is unchecked. Where two metals' barriers were calculated to differ by 0.65 eV or more, the measured difference was typically a third of that, so a ranking of metals is the calculation's, and may not hold in real contacts. The 25 electron barriers that were calculated at 0.6 eV or less, with 1.5 eV or more for holes, were 0.5 eV too low on average. About a fifth of the library was added after this comparison: most of its magnets, ordered alloys and semimetals, every crystal of over 24 atoms, and those with Pr, Nd or a noble gas. Eleven electron barriers with those metals, seven of them Cr's, were then 0.77 eV off, or 0.43 without Cr on BN, which was 2.2 eV too low. Three more were stopped unfinished.", "properties": {"electron barrier": {"bar": "missed, with an error in a change of substrate of 0.63 eV, against a bar of 0.40 and 1.31 for predicting no change", "least_change_taken_as_resolved": "0.65 eV"}, "hole barrier": {"bar": "missed, with an error in a change of substrate of 0.80 eV, against a bar of 0.40 and 1.71 for predicting no change", "least_change_taken_as_resolved": "0.8 eV"}}, "failed": {"a barrier's change between two metals on one substrate": "an error of 0.44 eV, against a bar of 0.40 and 0.38 for predicting no change", "work of separation": "an error in a change of 1.04 J/m², against a bar of 0.45 and 0.54 for predicting no change"}}, "known_limit": "Against measurements of liquid metals on crystals with a gap, this method's works of separation did worse than predicting no change. They are those of ideal, clean faces, and can be many times the measured ones, above all on diamond, SiC and nitrides.", "warnings": ["Under this face, InGaSb₂'s ordered cell has planes with unlike shares of In and Ga, where a random alloy's are alike. So its bare levels and the values belong to this ordering and ending, and needn't be the alloy's.", "InGaSb₂ is a small ordered cell, which stands for a crystal whose mixed atoms are usually disordered. Its gap and band edges may differ from a random one's by a few tenths of an eV.", "Nothing tests how far the two crystals would react in time, or whether this interface could be grown. Other faces, endings or oxygen contents can give very different values."], "caution": "Some of these results are doubtful; see the notes after them.", "substrate": {"formula": "InGaSb2", "space_group": "P-4m2", "lattice_lengths_A": [4.445, 4.445, 6.388], "face": "(100)", "cells_in_the_ending": 1, "outer_planes_before_relaxing": "GaSb, InSb at 2.2 Å", "on_the_relaxed_bare_face": "each element's outermost atom lies at a depth of 0.0 Å for Sb, 0.9 Å for Ga and 2.4 Å for In", "hse06_gap_eV": 0.11, "r2scan_rvv10_gap_without_spin_orbit_coupling_eV": 0.06, "spin_orbit_coupling_included": true, "bare_ionisation_energy_eV": 4.58, "bare_electron_affinity_eV": 4.47}, "film": {"formula": "V3B2", "space_group": "P4/mbm", "lattice_lengths_A": [5.698, 5.698, 3.003], "face": "(100)", "cells_in_the_ending": 1, "outer_planes_before_relaxing": "V, B at 0.6 Å, V at 1.0 Å, V at 1.8 Å", "on_the_relaxed_bare_face": "each element's outermost atom lies at a depth of 0.0 Å for V and 0.7 Å for B", "note": "The lattice lengths are the unstrained crystal's, and the bare levels the strained film's.", "bare_work_function_eV": 3.65}, "fit": "5 cells of V₃B₂(100) on 3 of InGaSb₂(100), with [01-1] along [001], in 85.2 Å² and 160 atoms; the film is strained by +2.0% and −2.4% in the plane and +0.3% along its normal", "values": {"electron_barrier_eV": -0.05, "hole_barrier_eV": 0.16, "work_of_separation_J_per_m2": 2.38, "shortest_distance_across_A": 2.07, "interface_dipole_eV": -0.78}, "standard_errors": {"electron_barrier_eV": 0.2, "hole_barrier_eV": 0.2, "interface_dipole_eV": 0.2}, "definitions": {"electron_barrier_eV": "The substrate's conduction edge less the Fermi level.", "hole_barrier_eV": "The Fermi level less the substrate's valence edge.", "work_of_separation_J_per_m2": "The energy to part the interface into two relaxed slabs, with the film still strained.", "shortest_distance_across_A": "The shortest distance between an atom of the substrate and one of the film.", "interface_dipole_eV": "How far joining raises the film's levels against the substrate's, from where a common vacuum level puts them.", "standard_errors": "Rough allowances for tied endings, a field in a slab, charge in r²SCAN's bands or a semimetal's gap on the k-mesh. They aren't statistical, and leave out the method's own error."}, "search": ["the learned potential PET-MAD, with D3's dispersion, relaxed 96 placings of 6 pairs of endings, and has a work of separation of 2.48 J/m² for this one", "InGaSb₂ ends, before relaxing and in one cell of its face, in GaSb, InSb at 2.2 Å", "V₃B₂ ends, before relaxing and in one cell of its face, in V, B at 0.6 Å, V at 1.0 Å, V at 1.8 Å", "InGaSb₂'s indices are on its ordered cell's axes, and its (100) is the (110) face of its parent zincblende"], "other_endings": ["in the same DFT with V₃B₂ ending in V, B at 0.4 Å, V at 1.0 Å, B at 1.6 Å, which ranks 0.10 J/m² behind: electron barrier −0.03 eV, hole barrier 0.15 eV, dipole −0.20 eV and work of separation 2.42 J/m², with a bare work function of 4.24 eV for V₃B₂ and B–Ga nearest across (its joined cell's furthest atom, of Ga, moved 1.47 Å; less sure, for charge in r²SCAN's own bands, a negative barrier and a rearranged joined cell)", "in the same DFT with InGaSb₂ ending in InSb, GaSb at 2.2 Å, which ranks 0.25 J/m² behind: electron barrier −0.07 eV, hole barrier 0.18 eV, dipole −0.60 eV and work of separation 2.13 J/m², with a bare ionisation energy of 4.44 eV for InGaSb₂ and B–In nearest across (its joined cell's furthest atom, of In, moved 1.50 Å; less sure, for charge in r²SCAN's own bands, a negative barrier and a rearranged joined cell)"], "bonding": "shortest distance across 2.07 Å (B–Ga, the film's atom first); contacts within 1.17 times their covalent radii and 0.7 Å of both atoms' shortest: B–Ga 4.7 per nm² at 2.07–2.24 Å, B–Sb 3.5 per nm² at 2.27–2.58 Å, V–Ga 8.2 per nm² at 2.46–2.76 Å, V–Sb 12.9 per nm² at 2.59–3.25 Å, V–In 3.5 per nm² at 2.87–3.19 Å", "structure": {"cell_A": [[0.0, 6.388, 0.0], [-13.334, 0.0, 0.0], [0.0, 0.0, 44.8]], "symbols": "In Sb Ga Sb In Sb Ga Sb In Sb Ga Sb In Sb Ga Sb In Sb Ga Sb In Sb Ga Sb In Sb Ga Sb In Sb Ga Sb In Sb Ga Sb In Sb Ga Sb In Sb Ga Sb In Sb Ga Sb In Sb Ga Sb In Sb Ga Sb In Sb Ga Sb B V V B V B V V B V B V V B V B V V B V B V V B V B V V B V B V V B V B V V B V B V V B V B V V B V B V V B V B V V B V B V V B V B V V B V B V V B V B V V B V B V V B V B V V B V B V V B V B V V B V", "substrate_atoms": 60, "positions_from_the_learned_potential_A": [[-8.9, 5.94, 7.37], [-6.67, 4.46, 6.62], [-6.66, 3.25, 9.0], [-8.89, 1.75, 9.06], [-8.89, 0.0, 11.28], [-6.67, 4.68, 11.28], [-6.67, 3.19, 13.5], [-8.89, 1.71, 13.5], [-8.89, 0.0, 15.72], [-6.67, 4.68, 15.72], [-6.67, 3.19, 17.94], [-8.89, 1.71, 17.94], [-8.89, 0.0, 20.17], [-6.67, 4.68, 20.17], [-6.81, 3.23, 22.46], [-8.84, 1.46, 22.58], [-9.09, 5.93, 24.85], [-6.59, 4.47, 24.94], [-7.78, 2.87, 26.96], [-10.08, 1.93, 26.26], [-4.45, 5.94, 7.37], [-2.23, 4.46, 6.62], [-2.22, 3.25, 9.0], [-4.44, 1.75, 9.06], [-4.44, 0.0, 11.28], [-2.22, 4.68, 11.28], [-2.22, 3.19, 13.5], [-4.44, 1.71, 13.5], [-4.44, 0.0, 15.72], [-2.22, 4.68, 15.72], [-2.22, 3.19, 17.94], [-4.44, 1.71, 17.94], [-4.44, 0.0, 20.17], [-2.22, 4.68, 20.17], [-2.11, 3.29, 22.45], [-4.48, 2.01, 22.22], [-4.77, 0.05, 24.1], [-2.16, 5.45, 24.05], [-2.49, 4.93, 26.62], [-5.11, 1.34, 26.67], [-0.01, 5.94, 7.37], [-11.12, 4.46, 6.62], [-11.11, 3.25, 9.0], [-13.33, 1.75, 9.06], [0.0, 0.0, 11.28], [-11.11, 4.68, 11.28], [-11.11, 3.19, 13.5], [0.0, 1.71, 13.5], [0.0, 0.0, 15.72], [-11.11, 4.68, 15.72], [-11.11, 3.19, 17.94], [0.0, 1.71, 17.94], [0.0, 0.0, 20.17], [-11.11, 4.68, 20.17], [-11.05, 2.89, 22.12], [-13.32, 1.64, 22.44], [-12.98, 0.26, 24.96], [-11.4, 4.5, 24.2], [-12.32, 3.59, 26.53], [-1.37, 2.55, 25.75], [-4.59, 5.86, 38.18], [-5.25, 1.45, 37.95], [-6.52, 5.34, 37.26], [-3.3, 1.94, 36.83], [-4.32, 6.38, 36.14], [-5.35, 4.4, 35.61], [-4.78, 2.29, 35.15], [-6.12, 6.1, 34.36], [-4.02, 0.56, 33.97], [-5.65, 3.83, 33.35], [-4.61, 5.81, 32.72], [-5.18, 1.54, 32.33], [-6.52, 5.37, 31.53], [-3.27, 1.97, 31.15], [-4.33, 6.38, 30.53], [-5.35, 4.4, 29.87], [-4.76, 2.3, 29.5], [-6.1, 6.11, 28.74], [-3.9, 0.53, 28.42], [-5.52, 3.91, 27.54], [-7.26, 0.75, 38.18], [-7.91, 2.73, 37.95], [-9.19, 0.23, 37.26], [-5.97, 3.22, 36.83], [-6.98, 1.27, 36.14], [-8.02, 5.67, 35.61], [-7.45, 3.57, 35.15], [-8.79, 0.99, 34.36], [-6.69, 1.84, 33.97], [-8.31, 5.1, 33.35], [-7.28, 0.71, 32.71], [-7.85, 2.83, 32.32], [-9.18, 0.27, 31.52], [-5.94, 3.26, 31.13], [-6.98, 1.28, 30.5], [-8.01, 5.71, 29.84], [-7.43, 3.6, 29.46], [-8.79, 1.04, 28.7], [-6.65, 1.84, 28.38], [-8.24, 5.3, 27.57], [-9.93, 2.03, 38.18], [-10.58, 4.0, 37.95], [-11.86, 1.51, 37.26], [-8.64, 4.49, 36.83], [-9.65, 2.54, 36.14], [-10.69, 0.56, 35.61], [-10.11, 4.84, 35.15], [-11.46, 2.27, 34.36], [-9.35, 3.12, 33.97], [-10.98, 6.38, 33.35], [-9.94, 1.98, 32.7], [-10.51, 4.1, 32.32], [-11.84, 1.54, 31.51], [-8.6, 4.55, 31.12], [-9.65, 2.55, 30.48], [-10.69, 0.57, 29.82], [-10.09, 4.89, 29.48], [-11.45, 2.26, 28.68], [-9.37, 3.25, 28.39], [-10.99, 6.08, 27.46], [-12.59, 3.3, 38.18], [-13.25, 5.28, 37.95], [-1.19, 2.79, 37.26], [-11.3, 5.77, 36.83], [-12.32, 3.82, 36.14], [-0.02, 1.84, 35.61], [-12.78, 6.12, 35.15], [-0.79, 3.54, 34.36], [-12.02, 4.39, 33.97], [-0.31, 1.27, 33.35], [-12.6, 3.26, 32.71], [-13.17, 5.38, 32.33], [-1.17, 2.81, 31.53], [-11.27, 5.82, 31.12], [-12.32, 3.81, 30.49], [-0.01, 1.85, 29.82], [-12.78, 6.12, 29.48], [-0.8, 3.56, 28.65], [-11.98, 4.41, 28.42], [-0.2, 1.04, 27.64], [-1.93, 4.58, 38.18], [-2.58, 0.17, 37.95], [-3.85, 4.07, 37.26], [-0.64, 0.66, 36.83], [-1.65, 5.1, 36.14], [-2.69, 3.12, 35.61], [-2.11, 1.01, 35.15], [-3.46, 4.82, 34.36], [-1.35, 5.67, 33.97], [-2.98, 2.55, 33.35], [-1.94, 4.53, 32.71], [-2.51, 0.26, 32.33], [-3.85, 4.09, 31.54], [-0.6, 0.7, 31.13], [-1.64, 5.09, 30.52], [-2.66, 3.11, 29.89], [-2.09, 1.03, 29.5], [-3.45, 4.81, 28.85], [-1.38, 5.7, 28.4], [-3.02, 2.52, 27.73]], "relaxed_positions_A": [[-8.9, 5.94, 7.37], [-6.67, 4.46, 6.62], [-6.66, 3.25, 9.0], [-8.89, 1.75, 9.06], [-8.89, 0.0, 11.28], [-6.67, 4.68, 11.28], [-6.67, 3.19, 13.5], [-8.89, 1.71, 13.5], [-8.89, 0.0, 15.72], [-6.67, 4.68, 15.72], [-6.67, 3.19, 17.94], [-8.89, 1.71, 17.94], [-8.89, 0.0, 20.17], [-6.67, 4.68, 20.17], [-6.82, 3.24, 22.47], [-8.83, 1.46, 22.58], [-8.96, 6.04, 24.91], [-6.53, 4.4, 25.0], [-7.83, 2.83, 26.94], [-10.23, 1.94, 26.31], [-4.45, 5.94, 7.37], [-2.23, 4.46, 6.62], [-2.22, 3.25, 9.0], [-4.44, 1.75, 9.06], [-4.44, 0.0, 11.28], [-2.22, 4.68, 11.28], [-2.22, 3.19, 13.5], [-4.44, 1.71, 13.5], [-4.44, 0.0, 15.72], [-2.22, 4.68, 15.72], [-2.22, 3.19, 17.94], [-4.44, 1.71, 17.94], [-4.44, 0.0, 20.17], [-2.22, 4.68, 20.17], [-2.12, 3.3, 22.44], [-4.47, 2.01, 22.21], [-4.81, 0.04, 24.08], [-2.18, 5.43, 24.05], [-2.5, 4.92, 26.62], [-5.08, 1.32, 26.68], [-0.01, 5.94, 7.37], [-11.12, 4.46, 6.62], [-11.11, 3.25, 9.0], [-13.33, 1.75, 9.06], [0.0, 0.0, 11.28], [-11.11, 4.68, 11.28], [-11.11, 3.19, 13.5], [0.0, 1.71, 13.5], [0.0, 0.0, 15.72], [-11.11, 4.68, 15.72], [-11.11, 3.19, 17.94], [0.0, 1.71, 17.94], [0.0, 0.0, 20.17], [-11.11, 4.68, 20.17], [-11.04, 2.93, 22.17], [-13.31, 1.67, 22.41], [-12.98, 0.25, 24.89], [-11.25, 4.57, 24.25], [-12.32, 3.7, 26.54], [-1.28, 2.57, 25.79], [-4.6, 5.83, 38.22], [-5.25, 1.41, 37.99], [-6.53, 5.31, 37.3], [-3.31, 1.9, 36.87], [-4.32, 6.34, 36.18], [-5.36, 4.36, 35.65], [-4.79, 2.25, 35.19], [-6.13, 6.06, 34.4], [-4.03, 0.53, 34.01], [-5.65, 3.79, 33.39], [-4.62, 5.78, 32.75], [-5.19, 1.5, 32.35], [-6.52, 5.33, 31.56], [-3.29, 1.93, 31.18], [-4.34, 6.33, 30.54], [-5.37, 4.34, 29.9], [-4.78, 2.25, 29.5], [-6.12, 6.05, 28.78], [-3.88, 0.46, 28.41], [-5.53, 3.9, 27.59], [-7.26, 0.72, 38.22], [-7.92, 2.69, 37.99], [-9.19, 0.2, 37.3], [-5.98, 3.18, 36.87], [-6.99, 1.23, 36.18], [-8.03, 5.64, 35.65], [-7.45, 3.53, 35.19], [-8.79, 0.95, 34.4], [-6.69, 1.81, 34.01], [-8.32, 5.07, 33.39], [-7.29, 0.67, 32.74], [-7.85, 2.79, 32.35], [-9.18, 0.24, 31.55], [-5.96, 3.21, 31.15], [-6.99, 1.23, 30.52], [-8.03, 5.65, 29.89], [-7.45, 3.56, 29.47], [-8.81, 0.98, 28.75], [-6.69, 1.77, 28.36], [-8.26, 5.27, 27.61], [-9.93, 1.99, 38.22], [-10.59, 3.97, 37.99], [-11.86, 1.48, 37.3], [-8.64, 4.46, 36.87], [-9.66, 2.51, 36.18], [-10.69, 0.53, 35.65], [-10.12, 4.81, 35.19], [-11.46, 2.23, 34.4], [-9.36, 3.08, 34.01], [-10.99, 6.35, 33.39], [-9.95, 1.95, 32.74], [-10.51, 4.07, 32.35], [-11.85, 1.51, 31.55], [-8.61, 4.5, 31.16], [-9.67, 2.51, 30.49], [-10.7, 0.54, 29.86], [-10.1, 4.85, 29.54], [-11.48, 2.23, 28.7], [-9.39, 3.25, 28.37], [-10.81, 6.0, 27.5], [-12.6, 3.27, 38.22], [-13.25, 5.25, 37.99], [-1.19, 2.76, 37.3], [-11.31, 5.74, 36.87], [-12.32, 3.79, 36.18], [-0.03, 1.81, 35.65], [-12.79, 6.09, 35.19], [-0.79, 3.51, 34.4], [-12.03, 4.36, 34.01], [-0.32, 1.24, 33.39], [-12.61, 3.22, 32.74], [-13.18, 5.34, 32.36], [-1.18, 2.77, 31.56], [-11.28, 5.79, 31.17], [-12.35, 3.78, 30.51], [-0.02, 1.8, 29.85], [-12.78, 6.09, 29.55], [-0.84, 3.5, 28.68], [-11.99, 4.43, 28.45], [-0.18, 0.89, 27.63], [-1.93, 4.55, 38.22], [-2.59, 0.14, 37.99], [-3.86, 4.03, 37.3], [-0.64, 0.63, 36.87], [-1.66, 5.07, 36.18], [-2.69, 3.08, 35.65], [-2.12, 0.98, 35.19], [-3.46, 4.79, 34.4], [-1.36, 5.64, 34.01], [-2.99, 2.52, 33.39], [-1.95, 4.5, 32.75], [-2.52, 0.22, 32.37], [-3.86, 4.04, 31.58], [-0.61, 0.66, 31.18], [-1.66, 5.05, 30.55], [-2.67, 3.06, 29.93], [-2.09, 0.97, 29.56], [-3.48, 4.74, 28.87], [-1.39, 5.68, 28.41], [-2.97, 2.48, 27.75]], "largest_force_eV_per_A": 0.018}, "notes_on_the_results": {"warnings": ["r²SCAN inverts InGaSb₂'s bands, at least with spin–orbit coupling, so its shifts are those of its p and s levels at Γ, which were told apart once beforehand. Its edges are less sure for that.", "The Fermi level has reached r²SCAN's own conduction band, whose carriers hold it back, so the barriers are less sure. The edges are read just behind the relaxed atoms.", "A negative barrier's size isn't reliable, since the edges were corrected after the charge had settled, and the k-mesh misses the band's extremum. It means that there is little or no barrier, and that the other is about the gap.", "The joined cell has rearranged, moving an atom of Sb in InGaSb₂ by 1.9 Å, and another search could end elsewhere."]}, "run_times": ["structure search with the learned potential PET-MAD and D3 (160 atoms): 393 s on 16 vCPUs (AMD EPYC).", "r²SCAN+rVV10 potentials and edges of a bulk crystal in our DFT code (4 atoms): 4 s on 16 vCPUs (AMD EPYC).", "HSE06 band edges of a bulk crystal in our DFT code (4 atoms): 6 s on 16 vCPUs (AMD EPYC).", "r²SCAN+rVV10 relaxation of a slab in our DFT code, 7 runs (60 to 160 atoms): 62 to 1,717 s each on 16 vCPUs (AMD EPYC, Intel Xeon).", "r²SCAN+rVV10 single point of a slab in our DFT code, 3 runs (160 atoms): 346 to 433 s each on 60 vCPUs (AMD EPYC, Intel Xeon).", "r²SCAN+rVV10 single point of a slab in our DFT code, 4 runs (60 to 100 atoms): 84 to 215 s each on 16 vCPUs (Intel Xeon)."]}